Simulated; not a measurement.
{"series": "Substitutional Cu at the 1/2⟨111⟩ screw dislocation in bcc elements", "what_changes": "the host", "about": "These values are gathered from the members' own records, and the series may have further members that aren't given here. A pair of members is compared in the methods that have both. The methods disagree on it if two put it in opposite orders, each by more than any stated margin, and it's otherwise too close to tell if one is within that margin. Signs are counted likewise. A percentage is null where the mean size is within the margin. Agreement between methods doesn't show that they're right.", "quantities": [{"quantity": "the binding energy at the best place found, in eV (positive for attraction)", "methods_and_checks": ["Plane-wave PAW DFT, on periodic arrays of dislocations 1 to 4 nm apart. PBEsol relaxed the structures, or RPBE those of Fe, Co and Ni, and the other methods are single points. This kind of calculation narrowly missed its check against measurements. r²SCAN gave 9 of 13 bindings within a factor of 1.5 (median error 18%), while H in Al, N in Fe, O in Ta and Ag in Al were 36 to 70% too weak. Differences between like cases had 13 of 16 signs right, but a median error of 53%, where 50% was allowed. That covers only the hosts Al, Fe, Ni, Cu, Ag, Ta and W."], "members": [{"member": "Fe", "note": "Its record lists doubts.", "RPBE": 0.3, "r²SCAN": 0.07}, {"member": "Nb", "PBEsol": 0.09, "r²SCAN": 0.11, "RPBE": 0.11}, {"member": "Mo", "PBEsol": 0.76, "r²SCAN": 0.81, "RPBE": 0.74}, {"member": "Ta", "PBEsol": 0.25, "r²SCAN": 0.27, "RPBE": 0.25}, {"member": "W", "PBEsol": 0.93, "r²SCAN": 0.94, "RPBE": 0.85}], "agreement": {"margin": 0.03, "r²SCAN against RPBE": {"on_each_member's_sign": {"agree": 5, "disagree": 0}, "on_each_pair's_order": {"agree": 8, "disagree": 2}, "mean_difference": -0.01, "mean_absolute_difference_as_percent_of_the_mean_size": 18.2, "mean_absolute_difference_in_changes_between_members_as_percent_of_their_mean_size": 36.0}, "PBEsol against RPBE": {"on_each_member's_sign": {"agree": 4, "disagree": 0}, "on_each_pair's_order": {"agree": 6, "disagree": 0}, "mean_difference": 0.02, "mean_absolute_difference_as_percent_of_the_mean_size": 6.2, "mean_absolute_difference_in_changes_between_members_as_percent_of_their_mean_size": 11.8}}}]}